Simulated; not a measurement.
{"series": "Reactions with H2 in the gas: hydrogenolysis, by its H–H, at a precursor's I", "what_changes": "the precursor, which may be a fragment of one or the product of its earlier exchanges, and may never have been made", "about": "These values are gathered from the members' own records, and the series may have further members that aren't given here. A pair of members is compared in the methods that have both. The methods disagree on it if two put it in opposite orders, each by more than any stated margin, and it's otherwise too close to tell if one is within that margin. Signs are counted likewise. A percentage is null where the mean size is within the margin. Agreement between methods doesn't show that they're right.", "quantities": [{"quantity": "the reaction's enthalpy at 298 K, in kJ/mol", "methods_and_checks": ["Single points in def2-TZVPD in PySCF, on ωB97X-D3(BJ) structures (or in a few cases ωB97X-V's) that the learned potential OrbMol-v2 proposed, with harmonic thermal terms. Each is one reaction of free molecules in the gas, which was listed by rule, and the pair may react faster in another way. Against measurements on small molecules, ωB97M-V missed three of our five marks. Its reaction enthalpies are off by 7 kJ/mol on average (8%) in 27 cases with no transition metal, which passed, and by 20 (24%) in 14 with one, which missed. Its 16 rates of abstraction are off threefold on average, which passed. Its 12 other rates are off twentyfold, and their changes between like cases by 106%, which missed. The worst are its only two of transition metals: Ti(NMe2)4 with NH3 is ten million times too slow, for no known reason, and Fe(CO)4 with H2, which changes spin, 20,000 times too fast. Its 20 activation energies are off by 7 kJ/mol (42%), which missed. In that order CCSD(T), which lacks that Ti case, is off by 6%, 16%, elevenfold, eightfold and 21%. Four more cases have no calculated rate. Nearly all the rates are of silanes and germanes, and none is of Mo, W, Ru, Rh or Ir, nor of an exchange between centres, a silylation, an addition to an oxo or a transfer of O."], "members": [{"member": "HfH2I2 + H2 → HfH3I + HI", "ωB97M-V": 183.7, "PW6B95-D3(BJ)": 194.0, "PBE0-D3(BJ)": 191.0, "r²SCAN-D4": 197.5}, {"member": "HfH3I + H2 → HfH4 + HI", "ωB97M-V": 185.8, "PW6B95-D3(BJ)": 194.6, "PBE0-D3(BJ)": 191.5, "r²SCAN-D4": 198.5}, {"member": "HfHI3 + H2 → HfH2I2 + HI", "ωB97M-V": 179.0, "PW6B95-D3(BJ)": 191.1, "PBE0-D3(BJ)": 187.9, "r²SCAN-D4": 193.3}, {"member": "MoH(O)2I + H2 → MoH2(O)2 + HI", "ωB97M-V": 127.9, "PW6B95-D3(BJ)": 142.2, "PBE0-D3(BJ)": 139.1, "r²SCAN-D4": 147.6}, {"member": "TaH2I3 + H2 → TaH3I2 + HI", "ωB97M-V": 129.1, "PW6B95-D3(BJ)": 151.4, "PBE0-D3(BJ)": 145.6, "r²SCAN-D4": 152.7}, {"member": "TaH3I2 + H2 → TaH4I + HI", "ωB97M-V": 169.1, "PW6B95-D3(BJ)": 184.4, "PBE0-D3(BJ)": 182.2, "r²SCAN-D4": 188.2}, {"member": "TaHI4 + H2 → TaH2I3 + HI", "ωB97M-V": 113.1, "PW6B95-D3(BJ)": 130.0, "PBE0-D3(BJ)": 124.9, "r²SCAN-D4": 126.2}, {"member": "TiH2I2 + H2 → TiH3I + HI", "ωB97M-V": 172.7, "PW6B95-D3(BJ)": 188.9, "PBE0-D3(BJ)": 186.4, "r²SCAN-D4": 197.3}, {"member": "TiH3I + H2 → TiH4 + HI", "ωB97M-V": 175.0, "PW6B95-D3(BJ)": 189.0, "PBE0-D3(BJ)": 186.6, "r²SCAN-D4": 198.2}, {"member": "TiHI3 + H2 → TiH2I2 + HI", "note": "Its own record has doubts.", "ωB97M-V": 164.2, "PW6B95-D3(BJ)": 184.3, "PBE0-D3(BJ)": 181.4, "r²SCAN-D4": 192.1}], "agreement": {"margin": 4.0, "all methods": {"on_each_member's_sign": {"agree": 10, "disagree": 0}, "on_each_pair's_order": {"agree": 31, "disagree": 0, "too_close_to_tell": 14}}, "PW6B95-D3(BJ) against ωB97M-V": {"on_each_member's_sign": {"agree": 10, "disagree": 0}, "on_each_pair's_order": {"agree": 36, "disagree": 0, "too_close_to_tell": 9}, "mean_difference": 15.0, "mean_absolute_difference_as_percent_of_the_mean_size": 9.4, "mean_absolute_difference_in_changes_between_members_as_percent_of_their_mean_size": 16.7}, "PBE0-D3(BJ) against ωB97M-V": {"on_each_member's_sign": {"agree": 10, "disagree": 0}, "on_each_pair's_order": {"agree": 36, "disagree": 0, "too_close_to_tell": 9}, "mean_difference": 11.7, "mean_absolute_difference_as_percent_of_the_mean_size": 7.3, "mean_absolute_difference_in_changes_between_members_as_percent_of_their_mean_size": 14.9}, "r²SCAN-D4 against ωB97M-V": {"on_each_member's_sign": {"agree": 10, "disagree": 0}, "on_each_pair's_order": {"agree": 33, "disagree": 0, "too_close_to_tell": 12}, "mean_difference": 19.2, "mean_absolute_difference_as_percent_of_the_mean_size": 12.0, "mean_absolute_difference_in_changes_between_members_as_percent_of_their_mean_size": 22.1}}}, {"quantity": "the enthalpy of the fastest path's highest saddle over the free reactants at 298 K, in kJ/mol", "methods_and_checks": ["Single points in def2-TZVPD in PySCF, on ωB97X-D3(BJ) structures (or in a few cases ωB97X-V's) that the learned potential OrbMol-v2 proposed, with harmonic thermal terms. Each is one reaction of free molecules in the gas, which was listed by rule, and the pair may react faster in another way. Against measurements on small molecules, ωB97M-V missed three of our five marks. Its reaction enthalpies are off by 7 kJ/mol on average (8%) in 27 cases with no transition metal, which passed, and by 20 (24%) in 14 with one, which missed. Its 16 rates of abstraction are off threefold on average, which passed. Its 12 other rates are off twentyfold, and their changes between like cases by 106%, which missed. The worst are its only two of transition metals: Ti(NMe2)4 with NH3 is ten million times too slow, for no known reason, and Fe(CO)4 with H2, which changes spin, 20,000 times too fast. Its 20 activation energies are off by 7 kJ/mol (42%), which missed. In that order CCSD(T), which lacks that Ti case, is off by 6%, 16%, elevenfold, eightfold and 21%. Four more cases have no calculated rate. Nearly all the rates are of silanes and germanes, and none is of Mo, W, Ru, Rh or Ir, nor of an exchange between centres, a silylation, an addition to an oxo or a transfer of O."], "members": [{"member": "TaH2I3 + H2 → TaH3I2 + HI", "ωB97M-V": 128.1, "PW6B95-D3(BJ)": 138.6, "PBE0-D3(BJ)": 132.5, "r²SCAN-D4": 143.3}, {"member": "TaHI4 + H2 → TaH2I3 + HI", "ωB97M-V": 117.5, "PW6B95-D3(BJ)": 125.8, "PBE0-D3(BJ)": 120.7, "r²SCAN-D4": 130.5}], "agreement": {"margin": 4.0, "all methods": {"on_each_member's_sign": {"agree": 2, "disagree": 0}, "on_each_pair's_order": {"agree": 1, "disagree": 0}}, "PW6B95-D3(BJ) against ωB97M-V": {"on_each_member's_sign": {"agree": 2, "disagree": 0}, "on_each_pair's_order": {"agree": 1, "disagree": 0}, "mean_difference": 9.4, "mean_absolute_difference_as_percent_of_the_mean_size": 7.7, "mean_absolute_difference_in_changes_between_members_as_percent_of_their_mean_size": 20.8}, "PBE0-D3(BJ) against ωB97M-V": {"on_each_member's_sign": {"agree": 2, "disagree": 0}, "on_each_pair's_order": {"agree": 1, "disagree": 0}, "mean_difference": 3.8, "mean_absolute_difference_as_percent_of_the_mean_size": 3.1, "mean_absolute_difference_in_changes_between_members_as_percent_of_their_mean_size": 11.3}, "r²SCAN-D4 against ωB97M-V": {"on_each_member's_sign": {"agree": 2, "disagree": 0}, "on_each_pair's_order": {"agree": 1, "disagree": 0}, "mean_difference": 14.1, "mean_absolute_difference_as_percent_of_the_mean_size": 11.5, "mean_absolute_difference_in_changes_between_members_as_percent_of_their_mean_size": 20.8}}}]}